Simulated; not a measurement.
{"material": "Pm-3m SmRh(110) on Pm-3m Ca₃BiN(110)", "family": "metals on semiconductors and insulators", "design": {"substrate": "Ca3BiN", "film": "SmRh", "fit": 1}, "method": "One abrupt interface between two stoichiometric slabs in vacuum, at 0 K, with the film strained to the substrate. Indices are on the axes of each space group's standard setting. Each crystal was relaxed beforehand in r²SCAN+rVV10 in VASP. The learned potential PET-MAD ranked its faces and endings, and with D3 chose the arrangement, and but for magnetic metals and some other magnets set the film's thinning and inner displacements and each slab's far face, which DFT holds as they are. r²SCAN+rVV10 in our DFT code (PAW, 480 eV, dipole correction) relaxed up to 6 Å on each side of the interface, and the same atoms of each slab alone, for up to three pairs of endings. The values are those of the pair with the highest work of separation less the cost of its two cuts, which is the potential's less what the bare slabs gain in DFT. Band edges are those of the unstrained bulk crystals in HSE06, plus any spin–orbit shift, lined up by the atoms' potentials in each slab's middle, and followed to the interface along any field there. The spin–orbit shifts of Ca₃BiN are HSE06's own, on that build. They're how far the whole zone's edges move, against the mean potential, when the coupling is turned on.", "check_against_measurements": {"summary": "The barriers were compared with published measurements on 249 pairs, whatever face was measured and with a pair's two barriers related by its measured gap, and were 0.45 eV off for electrons and 0.53 for holes (root mean square), with the largest misses on wide gaps. Their differences between two substrates under one metal beat predicting none, though for electrons only narrowly without the gaps of over 5 eV, but those between two metals on one substrate didn't: they were 0.44 eV off against 0.38, though 70% of those measured at 0.2 eV or more had the right sign. The works were compared with those of 62 pairs, mostly from liquid drops on ceramics or glass and then raised by 28% (the median by which the solid metals' calculated surface energies exceed their liquids' measured surface tensions), and were 0.76 J/m² too high on average, most of all on nitrides, SiC and diamond, and their differences were worse than predicting none (1.04 against 0.54 J/m²). The dipole is unchecked. Where two metals' barriers were calculated to differ by 0.65 eV or more, the measured difference was typically a third of that, so a ranking of metals is the calculation's, and may not hold in real contacts. The 25 electron barriers that were calculated at 0.6 eV or less, with 1.5 eV or more for holes, were 0.5 eV too low on average. About a fifth of the library was added after this comparison: most of its magnets, ordered alloys and semimetals, every crystal of over 24 atoms, and those with Pr, Nd or a noble gas. Eleven electron barriers with those metals, seven of them Cr's, were then 0.77 eV off, or 0.43 without Cr on BN, which was 2.2 eV too low. Three more were stopped unfinished.", "properties": {"electron barrier": {"bar": "missed, with an error in a change of substrate of 0.63 eV, against a bar of 0.40 and 1.31 for predicting no change", "least_change_taken_as_resolved": "0.65 eV"}, "hole barrier": {"bar": "missed, with an error in a change of substrate of 0.80 eV, against a bar of 0.40 and 1.71 for predicting no change", "least_change_taken_as_resolved": "0.8 eV"}}, "failed": {"a barrier's change between two metals on one substrate": "an error of 0.44 eV, against a bar of 0.40 and 0.38 for predicting no change", "work of separation": "an error in a change of 1.04 J/m², against a bar of 0.45 and 0.54 for predicting no change"}}, "known_limit": "Against measurements of liquid metals on crystals with a gap, this method's works of separation did worse than predicting no change. They are those of ideal, clean faces, and can be many times the measured ones, above all on diamond, SiC and nitrides. Where our DFT code holds a lanthanide's 4f shell in the core, it uses pslibrary's PAW files with an added f projector. That projector was set by agreement with VASP, so a repeat in VASP isn't wholly independent.", "warnings": ["The 4f electrons of Sm are held in the core, as for a trivalent atom, by pslibrary's PAW files with an added f projector that was set by agreement with VASP.", "Nothing tests how far the two crystals would react in time, or whether this interface could be grown. Other faces, endings or oxygen contents can give very different values."], "caution": "Some of these results are doubtful; see the notes after them.", "substrate": {"formula": "Ca3BiN", "space_group": "Pm-3m", "lattice_lengths_A": [4.877, 4.877, 4.877], "face": "(110)", "cells_in_the_ending": 1, "outer_planes_before_relaxing": "Ca, CaBiN at 1.7 Å (the cut goes through a plane of Ca₂, and leaves it partly filled, with Ca)", "on_the_relaxed_bare_face": "each element's outermost atom lies at a depth of 0.0 Å for Ca, 1.3 Å for Bi and 1.4 Å for N", "hse06_gap_eV": 0.6, "r2scan_rvv10_gap_without_spin_orbit_coupling_eV": 0.7, "spin_orbit_coupling_included": true, "bare_ionisation_energy_eV": 1.74, "bare_electron_affinity_eV": 1.14}, "film": {"formula": "SmRh", "space_group": "Pm-3m", "lattice_lengths_A": [3.468, 3.468, 3.468], "face": "(110)", "cells_in_the_ending": 1, "outer_planes_before_relaxing": "SmRh, SmRh at 2.5 Å", "on_the_relaxed_bare_face": "each element's outermost atom lies at a depth of 0.0 Å for Sm and 0.4 Å for Rh", "note": "The lattice lengths are the unstrained crystal's, and the bare levels the strained film's.", "bare_work_function_eV": 3.4}, "fit": "2 cells of SmRh(110) on 1 of Ca₃BiN(110), with [1-10] along [001], in 33.6 Å² and 55 atoms; the film is strained by −0.6% and −0.6% in the plane and +0.7% along its normal", "values": {"electron_barrier_eV": null, "hole_barrier_eV": null, "work_of_separation_J_per_m2": 1.07, "shortest_distance_across_A": 2.94, "interface_dipole_eV": null}, "standard_errors": {"electron_barrier_eV": null, "hole_barrier_eV": null, "interface_dipole_eV": null}, "definitions": {"electron_barrier_eV": "The substrate's conduction edge less the Fermi level.", "hole_barrier_eV": "The Fermi level less the substrate's valence edge.", "work_of_separation_J_per_m2": "The energy to part the interface into two relaxed slabs, with the film still strained.", "shortest_distance_across_A": "The shortest distance between an atom of the substrate and one of the film.", "interface_dipole_eV": "How far joining raises the film's levels against the substrate's, from where a common vacuum level puts them.", "standard_errors": "Rough allowances for tied endings, a field in a slab, charge in r²SCAN's bands or a semimetal's gap on the k-mesh. They aren't statistical, and leave out the method's own error."}, "search": ["the learned potential PET-MAD, with D3's dispersion, relaxed 32 placings, and has a work of separation of 1.17 J/m² for this one", "Ca₃BiN ends, before relaxing and in one cell of its face, in Ca, CaBiN at 1.7 Å (the cut goes through a plane of Ca₂, and leaves it partly filled, with Ca)", "SmRh ends, before relaxing and in one cell of its face, in SmRh, SmRh at 2.5 Å", "the potential has no spin, and was given Y in place of Sm"], "other_endings": [], "bonding": "shortest distance across 2.94 Å (Rh–Ca, the film's atom first); contacts within 1.17 times their covalent radii and 0.7 Å of both atoms' shortest: Rh–Ca 5.9 per nm² at 2.94–3.18 Å, Sm–Bi 3.0 per nm² at 3.47 Å, Sm–Ca 8.9 per nm² at 3.49–3.90 Å", "structure": {"cell_A": [[4.877, 0.0, 0.0], [0.0, 6.897, 0.0], [0.0, 0.0, 50.4]], "symbols": "Ca Ca Bi N Ca Ca Ca Bi N Ca Ca Ca Bi N Ca Ca Ca Bi N Ca Ca Ca Bi N Ca Ca Ca Bi N Ca Ca Ca Bi N Ca Sm Rh Sm Rh Sm Rh Sm Rh Sm Rh Sm Rh Sm Rh Sm Rh Sm Rh Sm Rh", "substrate_atoms": 35, "positions_from_the_learned_potential_A": [[2.44, 5.34, 7.58], [0.0, 3.28, 8.9], [4.87, 6.81, 8.93], [2.43, 3.6, 8.94], [2.44, 1.62, 10.46], [2.44, 5.09, 10.77], [0.0, 0.01, 12.35], [4.87, 3.4, 12.37], [2.44, 0.01, 12.37], [2.44, 5.17, 14.06], [2.44, 1.72, 14.06], [0.0, 3.45, 15.79], [0.0, 0.0, 15.79], [2.44, 3.45, 15.79], [2.44, 1.72, 17.51], [2.44, 5.17, 17.51], [0.0, 0.0, 19.23], [0.0, 3.45, 19.23], [2.44, 0.0, 19.23], [2.44, 5.17, 20.96], [2.44, 1.72, 20.96], [0.0, 3.45, 22.68], [0.0, 0.0, 22.68], [2.44, 3.45, 22.68], [2.44, 1.72, 24.41], [2.44, 5.17, 24.41], [4.88, 0.02, 26.13], [4.87, 3.4, 26.09], [2.43, 0.0, 26.09], [2.44, 5.07, 27.7], [2.44, 1.6, 28.02], [4.87, 3.28, 29.55], [4.87, 6.81, 29.68], [2.43, 3.52, 29.35], [2.43, 5.11, 30.96], [4.87, 4.8, 42.82], [2.43, 6.52, 42.58], [2.43, 4.8, 40.4], [4.87, 6.52, 40.48], [4.87, 4.8, 38.04], [2.43, 6.52, 38.04], [2.43, 4.78, 35.73], [4.87, 6.56, 35.64], [4.87, 4.76, 33.44], [2.42, 6.49, 33.56], [4.87, 1.35, 42.82], [2.43, 3.07, 42.58], [2.43, 1.35, 40.4], [4.87, 3.07, 40.48], [4.87, 1.35, 38.04], [2.43, 3.07, 38.04], [2.43, 1.36, 35.62], [4.87, 3.02, 35.64], [4.87, 1.27, 32.98], [2.43, 3.1, 33.41]], "relaxed_positions_A": [[2.44, 5.34, 7.58], [0.0, 3.28, 8.9], [4.87, 6.81, 8.93], [2.43, 3.6, 8.94], [2.44, 1.62, 10.46], [2.44, 5.09, 10.77], [0.0, 0.01, 12.35], [4.87, 3.4, 12.37], [2.44, 0.01, 12.37], [2.44, 5.17, 14.06], [2.44, 1.72, 14.06], [0.0, 3.45, 15.79], [0.0, 0.0, 15.79], [2.44, 3.45, 15.79], [2.44, 1.72, 17.51], [2.44, 5.17, 17.51], [0.0, 0.0, 19.23], [0.0, 3.45, 19.23], [2.44, 0.0, 19.23], [2.44, 5.17, 20.96], [2.44, 1.72, 20.96], [0.0, 3.45, 22.68], [0.0, 0.0, 22.68], [2.44, 3.45, 22.68], [2.44, 1.72, 24.41], [2.44, 5.17, 24.41], [4.88, 0.01, 26.12], [4.88, 3.4, 26.11], [2.44, -0.01, 26.12], [2.44, 5.07, 27.71], [2.44, 1.58, 28.03], [4.88, 3.3, 29.53], [4.87, 6.79, 29.68], [2.44, 3.52, 29.39], [2.44, 5.14, 30.98], [4.87, 4.82, 42.97], [2.43, 6.55, 42.73], [2.43, 4.82, 40.55], [4.87, 6.54, 40.64], [4.87, 4.82, 38.19], [2.43, 6.55, 38.19], [2.43, 4.81, 35.8], [4.87, 6.59, 35.71], [4.87, 4.77, 33.46], [2.43, 6.52, 33.58], [4.87, 1.37, 42.97], [2.43, 3.1, 42.73], [2.43, 1.37, 40.55], [4.87, 3.1, 40.64], [4.87, 1.37, 38.19], [2.43, 3.1, 38.19], [2.43, 1.39, 35.66], [4.87, 3.05, 35.71], [4.87, 1.28, 32.86], [2.43, 3.11, 33.43]], "largest_force_eV_per_A": 0.022}, "notes_on_the_results": {"warnings": ["Ca₃BiN's bare levels, and so the dipole, are those of its partly filled plane, and may be far from a real surface's. So may the line-up, where the crystals hardly bond.", "The Fermi level has reached r²SCAN's own valence band, whose carriers hold it back, so the barriers are less sure. The edges are read just behind the relaxed atoms.", "The comparison with measurements had no search of the whole zone, and took every spin–orbit shift from r²SCAN, so it doesn't test how the edges of Ca₃BiN are found here."], "why_null": "Values of electron_barrier_eV, hole_barrier_eV and interface_dipole_eV that aren't known to be sound are left out."}, "run_times": ["structure search with the learned potential PET-MAD and D3 (55 atoms): 89 s on 16 vCPUs (AMD EPYC).", "r²SCAN+rVV10 potentials and edges of a bulk crystal in our DFT code (5 atoms): 5 s on 16 vCPUs (AMD EPYC).", "HSE06 band edges of a bulk crystal in our DFT code (5 atoms): 7 s on 16 vCPUs (AMD EPYC).", "r²SCAN+rVV10 relaxation of a slab in our DFT code, 3 runs (20 to 55 atoms): 21 to 156 s each on 16 vCPUs (AMD EPYC, Intel Xeon).", "r²SCAN+rVV10 single point of a slab in our DFT code, 3 runs (20 to 55 atoms): 31 to 142 s each on 16 vCPUs (AMD EPYC, Intel Xeon).", "HSE06 band edges of Ca₃BiN, at listed points and over the zone, in our DFT code (5 atoms): 8 s on 16 vCPUs (AMD EPYC).", "HSE06 band edges of Ca₃BiN over the zone, without and with spin–orbit coupling, each started from r²SCAN, in our DFT code (5 atoms): 58 s on 16 vCPUs (Intel Xeon)."]}